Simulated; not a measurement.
{"property": "how strain changes a point defect's energies", "host": "diamond", "formula": "C", "defect": "Ge on a site of C paired with an interstitial C", "symbol": "Ge_C–C_i", "method": "Plane-wave PAW DFT, in a supercell of 256 sites with one k-point away from Γ, Gaussian smearing of 0.01 eV and no symmetry, at 0 K and without vibrations, dispersion or spin–orbit coupling. Each charge starts from its own lowest site, structure and spin, which a search of many sites, rebonded shapes and random moves had found in r²SCAN and HSE06, without strain and with an older build. Other low shapes or spins were tried again here, and any that came lower was taken. HSE06 relaxed the atoms to 0.005 eV/Å without strain, and to 0.01 at each strain of the series. DD-r²SCAN and r²SCAN each moved the atoms again, without strain. Each method has its own lattice and elastic constants, and its cutoff's middle is 390 eV in HSE06, 450 eV in DD-r²SCAN and 450 eV in r²SCAN. DD-r²SCAN is a dielectric-dependent global hybrid on r²SCAN, whose 17.3% of exact exchange is the inverse of r²SCAN's optical permittivity. G₀W₀ gives only the slope of the host's gap, on r²SCAN's orbitals and lattice and among 6×6×6 k-points. Each relaxed cell was searched for lower electronic states, with an open shell's net spin held. A strained one starts from the unstrained structure and magnetic order, so another form may come lower under strain. Dipoles come from the stress less the perfect supercell's, averaged over the defect's own symmetry. Charged formation energies have Kumagai and Oba's correction, with r²SCAN's static permittivity and its slope in the strain. Their dipoles take the band edge's own slope, in place of the program's estimated offset.", "known_error": "Against measurements, and as a share of their mean size, HSE06 missed the volumes of 12 dopants in Si, Ge, GaAs and diamond by 20% on average, the pressure shifts of 16 levels in Si, Ge, GaAs and InP by 19%, and the traceless dipoles of 6 defects in Si and diamond by 26%, with every clear sign right. Most of those levels' shifts are largely the band's own. No other host was checked, and so no oxide or nitride.", "definitions": "Strain and stress are positive in tension. The conventional cell's a lies along x and its b in the plane of x and y, and tensors are listed as xx, yy, zz, yz, xz and xy. The elastic dipole is minus the formation energy's slope in the strain, with the atoms' chemical potentials fixed. The relaxation volume is that energy's slope in the pressure, where 1 Å³ is 6.24 meV/GPa. It's the crystal's change of volume at a fixed number of sites. An atom's listed neighbours are only its nearest, and may leave out bonds that are over about a tenth longer. A charged defect's values depend on where its electrons go, and have the Fermi level tied to the valence band's top unless they name the conduction band. Where a strain splits either edge, dipoles and slopes take its mean, while the series takes the highest valence state and the lowest conduction one. Under biaxial strain the crystal is a film on the named plane with a free face, and under uniaxial stress a bar along the named direction with free sides, both by linear elasticity. Slopes are for the printed orientation under each equivalent plane or direction. The series takes at each sign the one that lowers the energy most, as if the defect could turn. Each charge is oriented and turned by itself, so the difference of two charges' printed slopes needn't be a level's.", "notes": ["At the charge 0: Another spin lay close in the search, so the spin is uncertain.", "By the search it can also take the charge -2, at which it wasn't strained."], "host_crystal": {"space_group": "Fd-3m", "a_b_c_Å": {"HSE06": [3.545, 3.545, 3.545], "DD-r²SCAN": [3.546, 3.546, 3.546], "r²SCAN": [3.56, 3.56, 3.56]}, "volume_per_atom_Å3": {"HSE06": 5.57, "DD-r²SCAN": 5.57, "r²SCAN": 5.64}, "bulk_modulus_GPa": {"HSE06": 471, "DD-r²SCAN": 471, "r²SCAN": 451}, "elastic_constants_in_HSE06_GPa": {"C11": 1138, "C12": 137, "C44": 609}, "band_gap_eV": {"HSE06": 5.33, "DD-r²SCAN": 5.62, "r²SCAN": 4.36}, "gap_under_pressure_meV_per_GPa": {"HSE06": 5.3, "DD-r²SCAN": 5.4, "r²SCAN": 5.1, "G₀W₀": 6.2}, "dipole_to_add_per_unit_charge_for_the_conduction_band_in_HSE06_eV": [2.5, 2.5, 2.5, 0.0, 0.0, 0.0]}, "states": [{"charge": 1, "net_spin_μB": 1, "structure_in_HSE06": {"point_group_within_0.04_Å": "1", "in_words": "One Ge has 4 C at 1.78 to 1.82 Å, and lies on a site of C, which in the perfect crystal has 4 neighbours at a mean 1.53 Å. One C has 3 C at 1.30 to 1.39 Å, and lies 0.67 Å from a site of C, which in the perfect crystal has 4 neighbours at a mean 1.53 Å. One C has 3 C at 1.30 to 1.44 Å, and lies 0.63 Å from a site of C, which in the perfect crystal has 4 neighbours at a mean 1.53 Å. The host's other largest moves are C by 0.41 Å. The largest moments, in μB, are 0.40 on C.", "nearest_atoms_Å": ["C 0.65 -0.65 0.67", "C 0.49 0.63 0.46", "Ge -1.14 0.02 -1.13", "C 1.57 -1.08 1.56", "C -0.25 -1.26 -0.20", "C 1.52 1.11 -0.39", "C -0.40 1.09 1.48", "C -2.22 1.05 -0.17", "C -0.16 1.05 -2.21", "C -2.19 -1.00 -2.18"]}, "Bader_charges_and_volumes_in_HSE06": "Ge +1.68 e and 7.3 Å³; C -0.14 e and 5.3 Å³; C -0.09 e and 5.5 Å³", "elastic_dipole_eV": {"HSE06": [51.5, 87.8, 45.2, -5.7, -4.5, -1.9], "DD-r²SCAN": [48.5, 89.3, 48.5, -3.3, -4.8, -3.3], "r²SCAN": [47.1, 87.5, 47.1, -3.4, -4.9, -3.4]}, "relaxation_volume_Å3": {"HSE06": 20.9, "DD-r²SCAN": 21.1, "r²SCAN": 21.5}, "relaxation_volume_with_the_Fermi_level_at_the_conduction_band_Å3": {"HSE06": 21.8, "DD-r²SCAN": 22.0, "r²SCAN": 22.3}, "slopes_of_the_formation_energy": {"meV_per_%_of_biaxial_strain": {"(0 0 1)": {"HSE06": -1284, "DD-r²SCAN": -1270, "r²SCAN": -1245}, "(0 1 0)": {"HSE06": -756, "DD-r²SCAN": -772, "r²SCAN": -754}, "(1 0 0)": {"HSE06": -1206, "DD-r²SCAN": -1270, "r²SCAN": -1245}}, "meV_per_%_of_strain_under_uniaxial_stress": {"[1 1 0]": {"HSE06": -617, "DD-r²SCAN": -596, "r²SCAN": -580}, "[1 -1 0], [0 1 -1]": {"HSE06": -654, "DD-r²SCAN": -661, "r²SCAN": -648}, "[1 0 -1]": {"HSE06": -419, "DD-r²SCAN": -431, "r²SCAN": -421}, "[0 1 1]": {"HSE06": -540, "DD-r²SCAN": -596, "r²SCAN": -580}, "[1 0 1]": {"HSE06": -329, "DD-r²SCAN": -333, "r²SCAN": -323}}}}, {"charge": 0, "net_spin_μB": 0, "structure_in_HSE06": {"point_group_within_0.04_Å": "m", "in_words": "One Ge has 4 C at 1.78 to 1.81 Å, and lies on a site of C, which in the perfect crystal has 4 neighbours at a mean 1.53 Å. One C has 3 C at 1.31 to 1.42 Å, and lies 0.63 Å from a site of C, which in the perfect crystal has 4 neighbours at a mean 1.53 Å. One C has 3 C at 1.31 to 1.39 Å, and lies 0.68 Å from a site of C, which in the perfect crystal has 4 neighbours at a mean 1.53 Å. The host's other largest moves are C by 0.43 Å. The largest moments, in μB, are 0.42 on C and -0.38 on C.", "nearest_atoms_Å": ["C -0.48 0.64 -0.48", "C -0.64 -0.65 -0.64", "Ge 1.12 0.02 1.12", "C -1.56 -1.10 -1.56", "C 0.23 -1.27 0.23", "C -1.49 1.12 0.39", "C 0.39 1.12 -1.49", "C 2.21 1.06 0.17", "C 0.17 1.06 2.21", "C 2.19 -0.99 2.19"]}, "Bader_charges_and_volumes_in_HSE06": "Ge +1.68 e and 7.3 Å³; C -0.16 e and 5.5 Å³; C -0.06 e and 5.3 Å³", "elastic_dipole_eV": {"HSE06": [46.5, 92.8, 46.5, 4.8, -2.1, 4.8], "DD-r²SCAN": [46.6, 94.3, 46.6, 4.7, -2.0, 4.7], "r²SCAN": [45.3, 92.2, 45.3, 4.7, -2.2, 4.7]}, "relaxation_volume_Å3": {"HSE06": 21.1, "DD-r²SCAN": 21.3, "r²SCAN": 21.6}, "slopes_of_the_formation_energy": {"meV_per_%_of_biaxial_strain": {"(0 0 1), (1 0 0)": {"HSE06": -1281, "DD-r²SCAN": -1305, "r²SCAN": -1277}, "(0 1 0)": {"HSE06": -708, "DD-r²SCAN": -723, "r²SCAN": -707}}, "meV_per_%_of_strain_under_uniaxial_stress": {"[1 1 0], [0 1 1]": {"HSE06": -683, "DD-r²SCAN": -693, "r²SCAN": -677}, "[1 -1 0], [0 1 -1]": {"HSE06": -586, "DD-r²SCAN": -599, "r²SCAN": -583}, "[1 0 -1]": {"HSE06": -371, "DD-r²SCAN": -379, "r²SCAN": -371}, "[1 0 1]": {"HSE06": -329, "DD-r²SCAN": -337, "r²SCAN": -327}}}}, {"charge": -1, "net_spin_μB": 1, "structure_in_HSE06": {"point_group_within_0.04_Å": "m", "in_words": "One Ge has 4 C at 1.79 to 1.90 Å and 1 C at 2.06 Å, and lies 0.26 Å from a site of C, which in the perfect crystal has 4 neighbours at a mean 1.53 Å. One C has 3 C at 1.32 to 1.43 Å, and lies 0.67 Å from a site of C, which in the perfect crystal has 4 neighbours at a mean 1.53 Å. One C has 3 C at 1.32 to 1.40 Å, and lies 0.68 Å from a site of C, which in the perfect crystal has 4 neighbours at a mean 1.53 Å. The host's other largest moves are C by 0.51 Å. The largest moments, in μB, are 0.47 on C.", "nearest_atoms_Å": ["C -0.39 0.62 -0.39", "C -0.62 -0.66 -0.62", "Ge 1.01 0.04 1.01", "C -1.55 -1.09 -1.55", "C 0.22 -1.37 0.22", "C -1.50 1.12 0.37", "C 0.37 1.12 -1.50", "C 2.21 1.06 0.15", "C 0.15 1.06 2.21", "C 2.15 -0.97 2.15"]}, "Bader_charges_and_volumes_in_HSE06": "Ge +1.78 e and 6.9 Å³; C -0.26 e and 5.5 Å³; C -0.11 e and 5.4 Å³", "elastic_dipole_eV": {"HSE06": [44.5, 96.5, 44.5, 6.1, -5.0, 6.1], "DD-r²SCAN": [44.4, 98.3, 44.4, 6.2, -5.2, 6.2], "r²SCAN": [43.2, 96.1, 43.2, 6.0, -5.1, 6.0]}, "relaxation_volume_Å3": {"HSE06": 21.1, "DD-r²SCAN": 21.2, "r²SCAN": 21.6}, "relaxation_volume_with_the_Fermi_level_at_the_conduction_band_Å3": {"HSE06": 20.2, "DD-r²SCAN": 20.3, "r²SCAN": 20.8}, "slopes_of_the_formation_energy": {"meV_per_%_of_biaxial_strain": {"(0 0 1), (1 0 0)": {"HSE06": -1303, "DD-r²SCAN": -1328, "r²SCAN": -1300}, "(0 1 0)": {"HSE06": -658, "DD-r²SCAN": -670, "r²SCAN": -657}}, "meV_per_%_of_strain_under_uniaxial_stress": {"[1 1 0], [0 1 1]": {"HSE06": -707, "DD-r²SCAN": -720, "r²SCAN": -702}, "[1 -1 0], [0 1 -1]": {"HSE06": -584, "DD-r²SCAN": -595, "r²SCAN": -580}, "[1 0 -1]": {"HSE06": -376, "DD-r²SCAN": -384, "r²SCAN": -376}, "[1 0 1]": {"HSE06": -275, "DD-r²SCAN": -279, "r²SCAN": -272}}}}], "levels": [{"transition": "(+1/0)", "above_the_valence_band_eV": {"HSE06": 0.93, "DD-r²SCAN": 0.93, "r²SCAN": 0.43}, "growth_of_its_distance_from_the_valence_band_meV_per_GPa": {"HSE06": 1, "DD-r²SCAN": 1, "r²SCAN": 1}, "growth_of_its_distance_from_the_conduction_band_meV_per_GPa": {"HSE06": 4, "DD-r²SCAN": 5, "r²SCAN": 4}}, {"transition": "(0/-1)", "above_the_valence_band_eV": {"HSE06": 3.04, "DD-r²SCAN": 3.26, "r²SCAN": 2.58}, "growth_of_its_distance_from_the_valence_band_meV_per_GPa": {"HSE06": 0, "DD-r²SCAN": 0, "r²SCAN": 0}, "growth_of_its_distance_from_the_conduction_band_meV_per_GPa": {"HSE06": 6, "DD-r²SCAN": 6, "r²SCAN": 5}}], "agreement_of_the_methods": "Each of the defect's volumes and slopes has 3 methods. Of the 27 that aren't close to zero, they agree on every sign, and their range is a median 3% of the largest size.", "series_in_HSE06": {"hydrostatic_pressure": {"volume_change_%": [-1.5, 0.0, 1.5], "pressure_GPa": [7.27, 0.0, -6.85], "band_gap_eV": [5.365, 5.327, 5.29], "charge_+1": {"change_in_formation_energy_meV": [934, 0, -910], "the_same_at_the_conduction_band_meV": [972, 0, -947], "mean_distance_from_Ge_to_its_4_nearest_C_Å": [1.787, 1.794, 1.802], "mean_distance_from_C_to_its_3_nearest_C_Å": [1.361, 1.365, 1.37]}, "charge_0": {"change_in_formation_energy_meV": [941, 0, -918], "mean_distance_from_Ge_to_its_4_nearest_C_Å": [1.787, 1.795, 1.802], "mean_distance_from_C_to_its_3_nearest_C_Å": [1.363, 1.368, 1.373]}, "charge_-1": {"change_in_formation_energy_meV": [940, 0, -917], "mean_distance_from_Ge_to_its_4_nearest_C_Å": [1.812, 1.821, 1.829], "mean_distance_from_C_to_its_3_nearest_C_Å": [1.375, 1.381, 1.385]}, "(+1/0)_above_the_valence_band_eV": [0.941, 0.934, 0.926], "(0/-1)_above_the_valence_band_eV": [3.042, 3.043, 3.043]}, "biaxial_strain_on_(0 0 1)_unless_another_is_named": {"strain_%": [-2.0, -1.0, 0.0, 1.0, 2.0], "stress_GPa": [-26.75, -12.89, 0.0, 11.97, 23.08], "volume_change_per_unit_strain": 1.76, "band_gap_eV": [5.068, 5.2, 5.327, 4.951, 4.59], "rise_of_the_valence_top_beyond_its_mean_slope_meV": [146, 69, 0, 130, 254], "what_spin–orbit_coupling_would_add_to_that_rise_meV": [0, 0, 0, -5, -5], "charge_+1": {"plane": ["(0 1 0)", "(0 1 0)", null, "(0 0 1)", "(0 0 1)"], "change_in_formation_energy_meV": [1684, 831, 0, -1166, -2324], "the_same_at_the_conduction_band_meV": [1425, 704, 0, -1542, -3062], "mean_distance_from_Ge_to_its_4_nearest_C_Å": [1.778, 1.786, 1.794, 1.802, 1.811], "mean_distance_from_C_to_its_3_nearest_C_Å": [1.353, 1.359, 1.365, 1.369, 1.373]}, "charge_0": {"plane": ["(0 1 0)", "(0 1 0)", null, "(0 0 1)", "(0 0 1)"], "change_in_formation_energy_meV": [1449, 716, 0, -1278, -2548], "mean_distance_from_Ge_to_its_4_nearest_C_Å": [1.778, 1.786, 1.795, 1.804, 1.813], "mean_distance_from_C_to_its_3_nearest_C_Å": [1.357, 1.362, 1.368, 1.374, 1.378]}, "charge_-1": {"plane": ["(0 1 0)", "(0 1 0)", null, "(0 0 1)", "(0 0 1)"], "change_in_formation_energy_meV": [1206, 598, 0, -1420, -2806], "mean_distance_from_Ge_to_its_4_nearest_C_Å": [1.802, 1.811, 1.821, 1.83, 1.84], "mean_distance_from_C_to_its_3_nearest_C_Å": [1.367, 1.374, 1.381, 1.386, 1.391]}, "(+1/0)_above_the_valence_band_eV": [0.698, 0.818, 0.934, 0.822, 0.711], "(0/-1)_above_the_valence_band_eV": [2.799, 2.924, 3.043, 2.901, 2.784]}, "uniaxial_stress_along_[1 1 0]_unless_another_is_named": {"strain_%": [-1.0, 0.0, 1.0], "stress_GPa": [-12.67, 0.0, 11.93], "volume_change_per_unit_strain": 0.87, "band_gap_eV": [5.246, 5.327, 5.129], "rise_of_the_valence_top_beyond_its_mean_slope_meV": [52, 0, 63], "what_spin–orbit_coupling_would_add_to_that_rise_meV": [-4, 0, -4], "charge_+1": {"direction": ["[1 0 1]", null, "[1 -1 0]"], "change_in_formation_energy_meV": [379, 0, -607], "the_same_at_the_conduction_band_meV": [298, 0, -805], "mean_distance_from_Ge_to_its_4_nearest_C_Å": [1.791, 1.794, 1.798], "mean_distance_from_C_to_its_3_nearest_C_Å": [1.364, 1.365, 1.365]}, "charge_0": {"direction": ["[1 0 1]", null, "[1 1 0]"], "change_in_formation_energy_meV": [331, 0, -680], "mean_distance_from_Ge_to_its_4_nearest_C_Å": [1.791, 1.795, 1.8], "mean_distance_from_C_to_its_3_nearest_C_Å": [1.366, 1.368, 1.371]}, "charge_-1": {"direction": ["[1 0 1]", null, "[1 1 0]"], "change_in_formation_energy_meV": [225, 0, -768], "mean_distance_from_Ge_to_its_4_nearest_C_Å": [1.816, 1.821, 1.827], "mean_distance_from_C_to_its_3_nearest_C_Å": [1.377, 1.381, 1.383]}, "(+1/0)_above_the_valence_band_eV": [0.886, 0.934, 0.86], "(0/-1)_above_the_valence_band_eV": [2.936, 3.043, 2.955]}}, "run_times": ["HSE06 relaxation and search for lower states of the perfect supercell, in the DFT code (256 atoms): 571 s on 8 vCPUs (AMD EPYC).", "HSE06 relaxation and search for lower states, in the DFT code, 3 runs (257 atoms): 30 to 37 s each on one H100.", "HSE06 relaxations and searches for lower states under strain of the perfect supercell, in the DFT code, 3 runs (256 atoms): 35 to 52 s each on one H200.", "HSE06 relaxations and searches for lower states under strain of the perfect supercell, in the DFT code, 3 runs (256 atoms): 36 to 60 s each on one H100.", "HSE06 relaxations and searches for lower states under strain, in the DFT code, 3 runs (257 atoms): 132 to 173 s each on one H100.", "r²SCAN relaxation and search for lower states of the perfect supercell, in the DFT code (256 atoms): 114 s on 8 vCPUs (AMD EPYC).", "r²SCAN relaxation, in the DFT code, 2 runs (257 atoms): 76 to 96 s each on 8 vCPUs (AMD EPYC 9755).", "HSE06 relaxation, in the DFT code, 2 runs (257 atoms): 14 to 17 s each on one H100.", "DD-r²SCAN relaxation and search for lower states of the perfect supercell, in the DFT code (256 atoms): 37 s on one H200.", "DD-r²SCAN relaxation and search for lower states, in the DFT code, 3 runs (257 atoms): 36 to 44 s each on one H100.", "r²SCAN relaxation and search for lower states, in the DFT code, 3 runs (257 atoms): 160 to 240 s each on 8 vCPUs (AMD EPYC 9755)."]}